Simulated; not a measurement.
{"series": "Pairs of an interstitial Li with a defect on a site of Ga in β-Ga2O3, at the charge 0", "what_changes": "the partner", "about": "These values are gathered from the members' own records, and the series may have further members that aren't given here. A pair of members is compared in the methods that have both. The methods disagree on it if two put it in opposite orders, each by more than any stated margin, and it's otherwise too close to tell if one is within that margin. Signs are counted likewise. A percentage is null where the mean size is within the margin. Agreement between methods doesn't show that they're right.", "quantities": [{"quantity": "the relaxation volume, in Å³", "methods_and_checks": ["Plane-wave PAW DFT, from supercells' stresses, with each method on its own lattice. Against measurements, and as a share of their mean size, HSE06 missed the volumes of 12 dopants in Si, Ge, GaAs and diamond by 20% on average, the pressure shifts of 16 levels in Si, Ge, GaAs and InP by 19%, and the traceless dipoles of 6 defects in Si and diamond by 26%, with every clear sign right. Most of those levels' shifts are largely the band's own. No other host was checked, and so no oxide or nitride."], "members": [{"member": "Be on a site of Ga", "HSE06": 0.9, "DD-r²SCAN": 1.0, "r²SCAN": 1.2, "HSEsol": 1.1}, {"member": "Ca on a site of Ga", "HSE06": 18.4, "DD-r²SCAN": 18.2, "r²SCAN": 18.6, "HSEsol": 18.0}, {"member": "Fe on a site of Ga", "HSE06": 9.6, "DD-r²SCAN": 9.7, "r²SCAN": 9.7}, {"member": "Zn on a site of Ga", "HSE06": 8.7, "DD-r²SCAN": 8.6, "r²SCAN": 8.9}], "agreement": {"margin": 0.7, "all methods": {"on_each_member's_sign": {"agree": 4, "disagree": 0}, "on_each_pair's_order": {"agree": 6, "disagree": 0}}, "DD-r²SCAN against HSE06": {"on_each_member's_sign": {"agree": 4, "disagree": 0}, "on_each_pair's_order": {"agree": 6, "disagree": 0}, "mean_difference": -0.025, "mean_absolute_difference_as_percent_of_the_mean_size": 1.3, "mean_absolute_difference_in_changes_between_members_as_percent_of_their_mean_size": 2.1}, "r²SCAN against HSE06": {"on_each_member's_sign": {"agree": 4, "disagree": 0}, "on_each_pair's_order": {"agree": 6, "disagree": 0}, "mean_difference": 0.2, "mean_absolute_difference_as_percent_of_the_mean_size": 2.1, "mean_absolute_difference_in_changes_between_members_as_percent_of_their_mean_size": 1.1}, "HSEsol against HSE06": {"on_each_member's_sign": {"agree": 2, "disagree": 0}, "on_each_pair's_order": {"agree": 1, "disagree": 0}, "mean_difference": -0.1, "mean_absolute_difference_as_percent_of_the_mean_size": 3.1, "mean_absolute_difference_in_changes_between_members_as_percent_of_their_mean_size": 3.4}}}]}